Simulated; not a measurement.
{"material": "R-3c AlF₃(01-12) on P2/c ScTaO₄(010)", "family": "junctions of semiconductors and insulators", "design": {"substrate": "ScTaO4", "film": "AlF3", "fit": 1}, "method": "One abrupt interface between two stoichiometric slabs in vacuum, at 0 K, with the film strained to the substrate. Indices are on the axes of each space group's standard setting. Each crystal was relaxed beforehand in r²SCAN+rVV10 in VASP. The learned potential PET-MAD ranked its faces and endings, and with D3 chose the arrangement, and but for magnetic metals and some other magnets set the film's thinning and inner displacements and each slab's far face, which DFT holds as they are. r²SCAN+rVV10 in our DFT code (PAW, 480 eV, dipole correction) relaxed up to 6 Å on each side of the interface, and the same atoms of each slab alone, for up to three pairs of endings. The values are those of the pair with the highest work of separation less the cost of its two cuts, which is the potential's less what the bare slabs gain in DFT. Band edges are those of the unstrained bulk crystals in HSE06, plus any spin–orbit shift from r²SCAN in VASP, lined up by the atoms' potentials in each slab's middle, and followed to the interface along any field there.", "check_against_measurements": {"summary": "The valence offsets were compared with published measurements on 103 pairs, whatever face was measured, and the conduction offsets on 40, many of them derived from measured gaps. They were 0.91 and 0.93 eV off (root mean square). Half of the valence offsets were within 0.38 eV, but 19 missed by over 1 eV, and the worst by 3.9 eV. Sorted afterwards, those with a face that is said to be made neutral by a partly filled plane, or with a warning of a field, did no better than predicting no change, and those with a gap of over 6 eV were about 1.2 eV off. The work and the dipole are unchecked. About a fifth of the library was added after this comparison: most of its magnets, ordered alloys and semimetals, every crystal of over 24 atoms, and those with Pr, Nd or a noble gas.", "properties": {"valence offset": {"bar": "missed, with a mean error in a change of 0.92 eV, against a bar of 0.35 and 1.76 for predicting no change", "least_change_taken_as_resolved": "0.95 eV"}, "conduction offset": {"bar": "missed, with a mean error in a change of 0.70 eV, against a bar of 0.35 and 1.42 for predicting no change", "least_change_taken_as_resolved": "0.95 eV"}}}, "known_limit": "Our DFT code often warns that a k-mesh, which is shifted off Γ, lacks the crystal's symmetry. For 107 bulk crystals with that warning, the HSE06 gaps were within 0.1 eV of VASP's. Its effect on the slabs is untested.", "warnings": ["Nothing tests how far the two crystals would react in time, or whether this interface could be grown. Other faces, endings or oxygen contents can give very different values."], "caution": "Some of these results are doubtful; see the notes after them.", "substrate": {"formula": "ScTaO4", "space_group": "P2/c", "lattice_lengths_A": [4.803, 5.675, 5.108], "face": "(010)", "cells_in_the_ending": 1, "outer_planes_before_relaxing": "O₂, Sc at 0.4 Å, Ta at 1.2 Å, O₂ at 1.6 Å", "on_the_relaxed_bare_face": "each element's outermost atom lies at a depth of 0.0 Å for O, 0.6 Å for Sc and 1.1 Å for Ta", "hse06_gap_eV": 5.79, "r2scan_rvv10_gap_without_spin_orbit_coupling_eV": 4.66, "spin_orbit_coupling_included": true, "bare_ionisation_energy_eV": 8.11, "bare_electron_affinity_eV": 2.31}, "film": {"formula": "AlF3", "space_group": "R-3c", "lattice_lengths_A": [4.795, 4.795, 12.48], "face": "(01-12)", "cells_in_the_ending": 1, "outer_planes_before_relaxing": "F, F₂ at 1.4 Å, Al₂ at 1.7 Å, F₂ at 2.1 Å (the cut goes through a plane of F₂, and leaves it partly filled, with F)", "on_the_relaxed_bare_face": "each element's outermost atom lies at a depth of 0.0 Å for F and 1.6 Å for Al", "note": "The lattice lengths are the unstrained crystal's, and the bare levels the strained film's.", "hse06_gap_eV": 10.75, "r2scan_rvv10_gap_without_spin_orbit_coupling_eV": 9.22, "spin_orbit_coupling_included": false, "bare_ionisation_energy_eV": 13.56, "bare_electron_affinity_eV": 2.82}, "fit": "1 cell of AlF₃(01-12) on 1 of ScTaO₄(010), with [2-1-10] along [100], in 24.5 Å² and 96 atoms; the film is strained by +2.8% and −0.4% in the plane and +0.1% along its normal", "values": {"valence_offset_eV": -2.92, "conduction_offset_eV": 2.04, "work_of_separation_J_per_m2": 1.11, "shortest_distance_across_A": 1.91, "interface_dipole_eV": 2.54, "alignment": "straddling (type I), with the lower conduction edge in ScTaO₄ and the higher valence edge in ScTaO₄"}, "standard_errors": {}, "definitions": {"valence_offset_eV": "The film's valence edge less the substrate's.", "conduction_offset_eV": "The film's conduction edge less the substrate's.", "work_of_separation_J_per_m2": "The energy to part the interface into two relaxed slabs, with the film still strained.", "shortest_distance_across_A": "The shortest distance between an atom of the substrate and one of the film.", "interface_dipole_eV": "How far joining raises the film's levels against the substrate's, from where a common vacuum level puts them."}, "search": ["the learned potential PET-MAD, with D3's dispersion, relaxed 32 placings, and has a work of separation of 1.12 J/m² for this one", "ScTaO₄ ends, before relaxing and in one cell of its face, in O₂, Sc at 0.4 Å, Ta at 1.2 Å, O₂ at 1.6 Å", "AlF₃ ends, before relaxing and in one cell of its face, in F, F₂ at 1.4 Å, Al₂ at 1.7 Å, F₂ at 2.1 Å (the cut goes through a plane of F₂, and leaves it partly filled, with F)"], "other_endings": [], "bonding": "shortest distance across 1.91 Å (Al–O, the film's atom first); contacts within 1.17 times their covalent radii and 0.7 Å of both atoms' shortest: Al–O 4.1 per nm² at 1.91 Å, F–Sc 8.2 per nm² at 2.25–2.30 Å, F–Ta 4.1 per nm² at 2.55 Å", "structure": {"cell_A": [[4.803, 0.0, 0.0], [0.13, 5.107, 0.0], [0.0, 0.0, 56.0]], "symbols": "O O Sc Ta O O O O Ta Sc O O O O Sc Ta O O O O Ta Sc O O O O Sc Ta O O O O Ta Sc O O O O Sc Ta O O O O Ta Sc O O F F F Al Al F F F F F F Al Al F F F F F F Al Al F F F F F F Al Al F F F F F F Al Al F F F F F F Al Al F F F", "substrate_atoms": 48, "positions_from_the_learned_potential_A": [[1.29, 2.29, 6.72], [3.56, 0.28, 6.72], [4.89, 3.84, 7.33], [2.42, 1.28, 7.81], [1.44, 4.84, 8.35], [3.54, 2.83, 8.34], [3.47, 0.29, 9.5], [1.39, 2.27, 9.49], [2.5, 3.83, 9.95], [0.03, 1.28, 10.71], [3.74, 3.02, 11.11], [1.25, 4.64, 11.11], [1.19, 2.07, 12.39], [3.68, 0.48, 12.39], [4.9, 3.83, 12.74], [2.43, 1.28, 13.57], [1.48, 4.78, 13.98], [3.52, 2.88, 13.98], [3.46, 0.33, 15.17], [1.41, 2.23, 15.17], [2.5, 3.83, 15.58], [4.84, 1.28, 16.41], [3.75, 3.04, 16.76], [1.25, 4.62, 16.76], [1.19, 2.07, 18.06], [3.68, 0.48, 18.06], [4.9, 3.83, 18.42], [2.43, 1.28, 19.24], [1.48, 4.78, 19.65], [3.52, 2.88, 19.65], [3.46, 0.33, 20.85], [1.41, 2.23, 20.85], [2.5, 3.83, 21.26], [4.84, 1.28, 22.08], [3.75, 3.04, 22.44], [1.25, 4.62, 22.44], [1.18, 2.09, 23.75], [3.69, 0.48, 23.65], [4.86, 3.83, 24.13], [2.43, 1.21, 24.85], [1.58, 4.67, 25.18], [3.67, 2.67, 25.5], [3.57, 0.11, 26.27], [1.52, 2.13, 26.58], [2.55, 3.79, 26.99], [4.69, 1.26, 27.44], [3.73, 2.98, 28.36], [1.11, 4.66, 27.69], [3.89, 2.02, 49.28], [0.99, 0.86, 47.94], [0.76, 3.48, 47.88], [4.4, 2.02, 47.69], [2.03, 4.59, 47.35], [3.09, 3.2, 47.18], [3.33, 0.53, 47.25], [1.52, 4.68, 45.7], [4.83, 2.04, 45.84], [3.44, 3.65, 44.4], [2.94, 1.09, 44.34], [2.05, 4.72, 43.99], [4.39, 2.16, 44.07], [0.52, 0.67, 43.67], [1.04, 3.23, 43.72], [3.92, 2.3, 42.29], [2.52, 4.79, 42.29], [0.98, 1.31, 40.93], [0.6, 3.86, 40.88], [4.39, 2.37, 40.57], [2.05, 4.92, 40.56], [2.99, 3.43, 40.21], [3.38, 0.88, 40.26], [1.59, 5.06, 38.83], [4.86, 2.44, 38.83], [3.46, 4.06, 37.47], [2.95, 1.51, 37.42], [1.93, 0.02, 37.11], [4.4, 2.57, 37.1], [0.53, 1.08, 36.75], [1.05, 3.63, 36.8], [3.93, 2.71, 35.37], [2.4, 0.09, 35.37], [0.99, 1.69, 34.04], [0.63, 4.24, 33.92], [4.41, 2.75, 33.63], [1.94, 0.21, 33.65], [3.02, 3.83, 33.27], [3.38, 1.27, 33.34], [1.44, 0.41, 31.92], [0.12, 2.73, 31.88], [3.48, 4.4, 30.76], [2.99, 1.9, 30.63], [2.05, 0.4, 30.24], [4.37, 3.0, 30.15], [0.65, 1.51, 29.61], [1.07, 4.04, 30.02], [3.01, 0.44, 28.71]], "relaxed_positions_A": [[1.29, 2.29, 6.72], [3.56, 0.28, 6.72], [4.89, 3.84, 7.33], [2.42, 1.28, 7.81], [1.44, 4.84, 8.35], [3.54, 2.83, 8.34], [3.47, 0.29, 9.5], [1.39, 2.27, 9.49], [2.5, 3.83, 9.95], [0.03, 1.28, 10.71], [3.74, 3.02, 11.11], [1.25, 4.64, 11.11], [1.19, 2.07, 12.39], [3.68, 0.48, 12.39], [4.9, 3.83, 12.74], [2.43, 1.28, 13.57], [1.48, 4.78, 13.98], [3.52, 2.88, 13.98], [3.46, 0.33, 15.17], [1.41, 2.23, 15.17], [2.5, 3.83, 15.58], [4.84, 1.28, 16.41], [3.75, 3.04, 16.76], [1.25, 4.62, 16.76], [1.19, 2.07, 18.06], [3.68, 0.48, 18.06], [4.9, 3.83, 18.42], [2.43, 1.28, 19.24], [1.48, 4.78, 19.65], [3.52, 2.88, 19.65], [3.46, 0.33, 20.85], [1.41, 2.23, 20.85], [2.5, 3.83, 21.26], [4.84, 1.28, 22.08], [3.75, 3.04, 22.44], [1.25, 4.62, 22.44], [1.18, 2.08, 23.76], [3.69, 0.48, 23.65], [4.86, 3.82, 24.12], [2.43, 1.2, 24.86], [1.58, 4.67, 25.19], [3.66, 2.68, 25.48], [3.57, 0.11, 26.28], [1.52, 2.13, 26.59], [2.54, 3.79, 26.99], [4.69, 1.26, 27.46], [3.73, 3.0, 28.36], [1.12, 4.67, 27.7], [3.89, 2.02, 49.28], [0.99, 0.86, 47.94], [0.76, 3.48, 47.88], [4.4, 2.02, 47.69], [2.03, 4.59, 47.35], [3.09, 3.2, 47.18], [3.33, 0.53, 47.25], [1.52, 4.69, 45.7], [4.83, 2.04, 45.84], [3.44, 3.66, 44.4], [2.94, 1.1, 44.34], [2.05, 4.72, 43.99], [4.39, 2.17, 44.07], [0.52, 0.67, 43.67], [1.04, 3.23, 43.72], [3.92, 2.31, 42.29], [2.52, 4.79, 42.29], [0.98, 1.31, 40.93], [0.6, 3.87, 40.88], [4.39, 2.37, 40.57], [2.05, 4.93, 40.56], [2.99, 3.43, 40.21], [3.38, 0.88, 40.26], [1.59, 5.06, 38.83], [4.86, 2.44, 38.83], [3.46, 4.06, 37.47], [2.95, 1.51, 37.42], [1.93, 0.02, 37.11], [4.4, 2.57, 37.1], [0.53, 1.08, 36.75], [1.05, 3.64, 36.8], [3.93, 2.71, 35.37], [2.4, 0.09, 35.37], [0.99, 1.69, 34.04], [0.63, 4.24, 33.92], [4.41, 2.75, 33.63], [1.94, 0.21, 33.65], [3.02, 3.84, 33.28], [3.38, 1.27, 33.34], [1.44, 0.41, 31.93], [0.11, 2.74, 31.89], [3.48, 4.41, 30.77], [2.99, 1.91, 30.64], [2.05, 0.4, 30.25], [4.37, 3.0, 30.16], [0.66, 1.52, 29.62], [1.07, 4.05, 30.03], [3.01, 0.46, 28.73]], "largest_force_eV_per_A": 0.017}, "notes_on_the_results": {"warnings": ["The slab of AlF₃ carries a field, by which its levels are put 0.14 eV lower at the interface than in its middle. The values are less sure for that.", "AlF₃'s bare levels, and so the dipole, are those of its partly filled plane, and may be far from a real surface's. So may the line-up, where the crystals hardly bond."]}, "run_times": ["structure search with the learned potential PET-MAD and D3 (96 atoms): 267 s on 16 vCPUs (AMD EPYC).", "r²SCAN+rVV10 potentials and edges of a bulk crystal in our DFT code, 2 runs (8 to 12 atoms): 5 to 9 s each on 16 vCPUs (AMD EPYC).", "HSE06 band edges of a bulk crystal in our DFT code, 2 runs (8 to 12 atoms): 10 to 11 s each on 16 vCPUs (AMD EPYC, Intel Xeon).", "r²SCAN+rVV10 relaxation of a slab in our DFT code, 3 runs (48 to 96 atoms): 39 to 92 s each on 16 vCPUs (AMD EPYC, Intel Xeon).", "r²SCAN+rVV10 single point of a slab in our DFT code, 3 runs (48 to 96 atoms): 19 to 106 s each on 16 vCPUs (AMD EPYC, Intel Xeon)."]}